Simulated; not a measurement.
{"series": "Adsorption of AsH3 on hydroxylated (0001) faces of semiconductors", "what_changes": "the compound", "about": "These values are gathered from the members' own records, and the series may have further members that aren't given here. A pair of members is compared in the methods that have both. The methods disagree on it if two put it in opposite orders, each by more than any stated margin, and it's otherwise too close to tell if one is within that margin. Signs are counted likewise. A percentage is null where the mean size is within the margin. Agreement between methods doesn't show that they're right.", "quantities": [{"quantity": "adsorption energy, in eV", "methods_and_checks": ["Plane-wave PAW DFT, with one adsorbate in a periodic slab's cell. A learned potential proposed the poses, r²SCAN+rVV10 relaxed the best, and the other functionals took its lowest structure, which they relaxed again on metals and left as it was elsewhere, so another form may be lower in them. Each value is for the lowest structure found in which the adsorbate stays whole, counted from the clean slab and the free adsorbate, and is negative for binding. A member that reacted in every start, or in effect in its lowest structure, is missing. Reactions weren't searched for and no barrier was calculated, so a member with no remark on a lower product may be only metastable too. Members can also differ in their cell, as each one's coverage shows, and unlike surfaces in their slab's thickness and in how fully they're ended."], "members": [{"member": "4H-SiC(0001), with one OH on each top Si atom", "note": "1.0 per nm²; no bond to the surface; its class is unchecked against measurements", "r²SCAN+rVV10": -0.21, "rev-vdW-DF2": -0.18, "RPBE-D3": -0.2, "HSE06-D3": -0.26, "ωB97M-V": -0.23}, {"member": "GaN(0001), with OH on three in four of the top Ga atoms and H₂O on the rest", "note": "1.0 per nm²; no bond to the surface; counted from a metastable form of the clean slab; its class is unchecked against measurements", "r²SCAN+rVV10": -0.22, "rev-vdW-DF2": -0.18, "RPBE-D3": -0.2, "HSE06-D3": -0.27, "ωB97M-V": -0.23}, {"member": "hydroxylated wurtzite ZnO(0001), with 5.6 bridging OH per nm²", "note": "0.9 per nm²; As partly bonded to the surface's Zn at 3.08 Å; its class is unchecked against measurements", "r²SCAN+rVV10": -0.42, "rev-vdW-DF2": -0.29, "RPBE-D3": -0.43, "HSE06-D3": -0.47, "ωB97M-V": -0.42}], "agreement": {"margin": 0.05, "all methods": {"on_each_member's_sign": {"agree": 3, "disagree": 0}, "on_each_pair's_order": {"agree": 2, "disagree": 0, "too_close_to_tell": 1}}, "rev-vdW-DF2 against r²SCAN+rVV10": {"on_each_member's_sign": {"agree": 3, "disagree": 0}, "on_each_pair's_order": {"agree": 2, "disagree": 0, "too_close_to_tell": 1}, "mean_difference": 0.0667, "mean_absolute_difference_as_percent_of_the_mean_size": 23.5, "mean_absolute_difference_in_changes_between_members_as_percent_of_their_mean_size": 47.6}, "RPBE-D3 against r²SCAN+rVV10": {"on_each_member's_sign": {"agree": 3, "disagree": 0}, "on_each_pair's_order": {"agree": 2, "disagree": 0, "too_close_to_tell": 1}, "mean_difference": 0.00667, "mean_absolute_difference_as_percent_of_the_mean_size": 4.7, "mean_absolute_difference_in_changes_between_members_as_percent_of_their_mean_size": 14.3}, "HSE06-D3 against r²SCAN+rVV10": {"on_each_member's_sign": {"agree": 3, "disagree": 0}, "on_each_pair's_order": {"agree": 2, "disagree": 0, "too_close_to_tell": 1}, "mean_difference": -0.05, "mean_absolute_difference_as_percent_of_the_mean_size": 17.6, "mean_absolute_difference_in_changes_between_members_as_percent_of_their_mean_size": 0.0}, "ωB97M-V against r²SCAN+rVV10": {"on_each_member's_sign": {"agree": 3, "disagree": 0}, "on_each_pair's_order": {"agree": 2, "disagree": 0, "too_close_to_tell": 1}, "mean_difference": -0.01, "mean_absolute_difference_as_percent_of_the_mean_size": 3.5, "mean_absolute_difference_in_changes_between_members_as_percent_of_their_mean_size": 9.5}}}]}